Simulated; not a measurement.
{"formula": "Rb2In2SnO6", "space_group": "C2/m", "property": "band gap", "method": {"name": "HSE06, without phonons or spin–orbit coupling, but for the values that name the coupling", "program": "dft", "known_error": "In our tests on 31 oxides and halides of Zn, Cd, Ga, In, Ge, Sn or Sb, HSE06's gap was nearly always narrower than the measured one, by 0.55 eV on average."}, "notes": ["HSE06's band edges were sought on its k-mesh, at points where the ground state's bands lie at or near their edges, and where its own levels pointed to a narrower gap. So a place that symmetry doesn't fix is usually taken from those bands, and is only rough.", "The change that spin–orbit coupling makes to the gap is from HSE06 made self-consistent with it.", "Coordinates of k are in the reciprocal axes of the conventional cell."], "values": {"band_gap_eV": 3.79, "gap_type": "indirect", "valence_top_at": "near k = (0.29, 1, −0.26)", "conduction_bottom_at": "Γ", "least_direct_gap_eV": 3.88, "least_direct_gap_at": "Γ", "band_gap_with_spin_orbit_eV": 3.79, "least_direct_gap_with_spin_orbit_eV": 3.88}, "structure": {"cell": {"a": 5.651, "b": 9.738, "c": 6.855, "beta": 106.56}, "sites": [["Rb", "4g", 0, 0.169, 0], ["In", "4h", 0, 0.3345, 0.5], ["Sn", "2c", 0, 0, 0.5], ["O", "4i", 0.2601, 0, 0.3348], ["O", "8j", 0.2156, 0.1609, 0.6661]], "relaxed_in": "r²SCAN", "starting_structure": "a guess, made by putting other elements into another crystal's structure, and relaxing or resizing it with learned potentials"}, "ground_state": {"method": "r²SCAN", "program": "dft", "energy_above_hull_meV_per_atom": 0, "band_gap_eV": 2.86, "band_gap_with_spin_orbit_eV": 2.86, "magnetic_order": "none"}, "run_times": {"this_property": ["HSE06 single point with band energies, 2 runs (11 atoms): 11 s (3×3×3 k-mesh, bands at 1 k-point) and 14 s (48 k-points, bands at 6 k-points) on 16 vCPUs (Intel Xeon).", "HSE06+SOC single point with band energies (11 atoms, 3×3×3 k-mesh, bands at 1 k-point): 57 s on 16 vCPUs (Intel Xeon).", "Together these used 22 vCPU-minutes."]}}